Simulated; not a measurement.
{"series": "Pairs of N on a site of As with a defect on a site of Ga in zinc-blende GaAs, at the charge -2", "what_changes": "the partner", "about": "These values are gathered from the members' own records, and the series may have further members that aren't given here. A pair of members is compared in the methods that have both. The methods disagree on it if two put it in opposite orders, each by more than any stated margin, and it's otherwise too close to tell if one is within that margin. Signs are counted likewise. A percentage is null where the mean size is within the margin. Agreement between methods doesn't show that they're right.", "quantities": [{"quantity": "the relaxation volume with the Fermi level tied to the valence band's edge, in Å³", "methods_and_checks": ["Plane-wave PAW DFT, from supercells' stresses, with each method on its own lattice. Against measurements, and as a share of their mean size, HSE06 missed the volumes of 12 dopants in Si, Ge, GaAs and diamond by 20% on average, the pressure shifts of 16 levels in Si, Ge, GaAs and InP by 19%, and the traceless dipoles of 6 defects in Si and diamond by 26%, with every clear sign right. Most of those levels' shifts are largely the band's own. No other host was checked, and so no oxide or nitride."], "members": [{"member": "Cu on a site of Ga", "HSE06": -32.8, "DD-r²SCAN": -32.8, "r²SCAN": -33.4}, {"member": "a vacancy of Ga", "HSE06": -30.8, "DD-r²SCAN": -30.6, "r²SCAN": -32.0}], "agreement": {"margin": 0.7, "all methods": {"on_each_member's_sign": {"agree": 2, "disagree": 0}, "on_each_pair's_order": {"agree": 1, "disagree": 0}}, "DD-r²SCAN against HSE06": {"on_each_member's_sign": {"agree": 2, "disagree": 0}, "on_each_pair's_order": {"agree": 1, "disagree": 0}, "mean_difference": 0.1, "mean_absolute_difference_as_percent_of_the_mean_size": 0.3, "mean_absolute_difference_in_changes_between_members_as_percent_of_their_mean_size": 10.0}, "r²SCAN against HSE06": {"on_each_member's_sign": {"agree": 2, "disagree": 0}, "on_each_pair's_order": {"agree": 1, "disagree": 0}, "mean_difference": -0.9, "mean_absolute_difference_as_percent_of_the_mean_size": 2.8, "mean_absolute_difference_in_changes_between_members_as_percent_of_their_mean_size": 30.0}}}]}